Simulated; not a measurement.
{"series": "Adsorption of oxidants on W(110), with half a layer of O in threefold hollows (2×1)", "what_changes": "the oxidant", "about": "These values are gathered from the members' own records, and the series may have further members that aren't given here. A pair of members is compared in the methods that have both. The methods disagree on it if two put it in opposite orders, each by more than any stated margin, and it's otherwise too close to tell if one is within that margin. Signs are counted likewise. A percentage is null where the mean size is within the margin. Agreement between methods doesn't show that they're right.", "quantities": [{"quantity": "adsorption energy, in eV", "methods_and_checks": ["Plane-wave PAW DFT, with one adsorbate in a periodic slab's cell. A learned potential proposed the poses, r²SCAN+rVV10 relaxed the best, and the other functionals took its lowest structure, which they relaxed again on metals and left as it was elsewhere, so another form may be lower in them. Each value is for the lowest structure found in which the adsorbate stays whole, counted from the clean slab and the free adsorbate, and is negative for binding. A member that reacted in every start, or in effect in its lowest structure, is missing. Reactions weren't searched for and no barrier was calculated, so a member with no remark on a lower product may be only metastable too. Members can also differ in their cell, as each one's coverage shows, and unlike surfaces in their slab's thickness and in how fully they're ended."], "members": [{"member": "H2O", "note": "0.9 per nm²; O bonded to the surface's W at 2.29 Å; its class is unchecked against measurements", "r²SCAN+rVV10": -0.74, "rev-vdW-DF2": -0.63, "vdW-DF2": -0.49, "RPBE": -0.18}, {"member": "H2O2", "note": "0.9 per nm²; O bonded to the surface's W at 2.32 Å; the search also met a lower product of a reaction, at -6.17 eV in r²SCAN+rVV10; its class is unchecked against measurements; its own record has a doubt", "r²SCAN+rVV10": -0.9}, {"member": "O2", "note": "0.9 per nm²; O bonded to the surface's W at 1.99 Å; the search also met a lower product of a reaction, at -8.16 eV in r²SCAN+rVV10; its class is unchecked against measurements; its own record has a doubt", "r²SCAN+rVV10": -3.16}, {"member": "N2O", "note": "0.9 per nm²; N bonded to the surface's W at 2.04 Å; the search also met a lower product of a reaction, at -4.84 eV in r²SCAN+rVV10; its class is unchecked against measurements", "r²SCAN+rVV10": -1.33, "rev-vdW-DF2": -1.19}, {"member": "CO2", "note": "0.9 per nm²; O bonded to the surface's W at 2.07 Å; its class is unchecked against measurements; its own record has a doubt", "r²SCAN+rVV10": -0.7}], "agreement": {"margin": 0.05, "all methods": {"on_each_member's_sign": {"agree": 2, "disagree": 0}, "on_each_pair's_order": {"agree": 1, "disagree": 0}}, "rev-vdW-DF2 against r²SCAN+rVV10": {"on_each_member's_sign": {"agree": 2, "disagree": 0}, "on_each_pair's_order": {"agree": 1, "disagree": 0}, "mean_difference": 0.125, "mean_absolute_difference_as_percent_of_the_mean_size": 12.1, "mean_absolute_difference_in_changes_between_members_as_percent_of_their_mean_size": 5.1}}}]}